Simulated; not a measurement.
{"series": "Adsorption of the compounds MF4 on β-Si₃N₄(0001) with 6.0 F and 6.0 NH per nm²", "what_changes": "the central atom M", "about": "These values are gathered from the members' own records, and the series may have further members that aren't given here. A pair of members is compared in the methods that have both. The methods disagree on it if two put it in opposite orders, each by more than any stated margin, and it's otherwise too close to tell if one is within that margin. Signs are counted likewise. A percentage is null where the mean size is within the margin. Agreement between methods doesn't show that they're right.", "quantities": [{"quantity": "adsorption energy, in eV", "methods_and_checks": ["Plane-wave PAW DFT, with one adsorbate in a periodic slab's cell. A learned potential proposed the poses, r²SCAN+rVV10 relaxed the best, and the other functionals took its lowest structure, which they relaxed again on metals and left as it was elsewhere, so another form may be lower in them. Each value is for the lowest structure found in which the adsorbate stays whole, counted from the clean slab and the free adsorbate, and is negative for binding. A member that reacted in every start, or in effect in its lowest structure, is missing. Reactions weren't searched for and no barrier was calculated, so a member with no remark on a lower product may be only metastable too. Members can also differ in their cell, as each one's coverage shows, and unlike surfaces in their slab's thickness and in how fully they're ended."], "members": [{"member": "CF4", "note": "0.7 per nm²; no bond to the surface; its class is unchecked against measurements", "r²SCAN+rVV10": -0.28, "rev-vdW-DF2": -0.19, "RPBE-D3": -0.16, "HSE06-D3": -0.18, "ωB97M-V": -0.26}, {"member": "SiF4", "note": "0.7 per nm²; no bond to the surface; its class is unchecked against measurements", "r²SCAN+rVV10": -0.36, "rev-vdW-DF2": -0.25, "RPBE-D3": -0.27, "HSE06-D3": -0.32, "ωB97M-V": -0.34}, {"member": "HfF4", "note": "0.7 per nm²; Hf bonded to the surface's F at 2.31 Å; its class is unchecked against measurements", "r²SCAN+rVV10": -0.77, "rev-vdW-DF2": -0.56, "RPBE-D3": -0.51, "HSE06-D3": -0.75, "ωB97M-V": -0.74}], "agreement": {"margin": 0.05, "all methods": {"on_each_member's_sign": {"agree": 3, "disagree": 0}, "on_each_pair's_order": {"agree": 3, "disagree": 0}}, "rev-vdW-DF2 against r²SCAN+rVV10": {"on_each_member's_sign": {"agree": 3, "disagree": 0}, "on_each_pair's_order": {"agree": 3, "disagree": 0}, "mean_difference": 0.137, "mean_absolute_difference_as_percent_of_the_mean_size": 29.1, "mean_absolute_difference_in_changes_between_members_as_percent_of_their_mean_size": 24.5}, "RPBE-D3 against r²SCAN+rVV10": {"on_each_member's_sign": {"agree": 3, "disagree": 0}, "on_each_pair's_order": {"agree": 3, "disagree": 0}, "mean_difference": 0.157, "mean_absolute_difference_as_percent_of_the_mean_size": 33.3, "mean_absolute_difference_in_changes_between_members_as_percent_of_their_mean_size": 34.7}, "HSE06-D3 against r²SCAN+rVV10": {"on_each_member's_sign": {"agree": 3, "disagree": 0}, "on_each_pair's_order": {"agree": 3, "disagree": 0}, "mean_difference": 0.0533, "mean_absolute_difference_as_percent_of_the_mean_size": 11.3, "mean_absolute_difference_in_changes_between_members_as_percent_of_their_mean_size": 16.3}, "ωB97M-V against r²SCAN+rVV10": {"on_each_member's_sign": {"agree": 3, "disagree": 0}, "on_each_pair's_order": {"agree": 3, "disagree": 0}, "mean_difference": 0.0233, "mean_absolute_difference_as_percent_of_the_mean_size": 5.0, "mean_absolute_difference_in_changes_between_members_as_percent_of_their_mean_size": 2.0}}}]}